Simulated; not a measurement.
{"series": "Pairs of Sc on a site of Si with a defect on a site of Si in 4H-SiC, at the charge +1", "what_changes": "the partner", "about": "These values are gathered from the members' own records, and the series may have further members that aren't given here. A pair of members is compared in the methods that have both. The methods disagree on it if two put it in opposite orders, each by more than any stated margin, and it's otherwise too close to tell if one is within that margin. Signs are counted likewise. A percentage is null where the mean size is within the margin. Agreement between methods doesn't show that they're right.", "quantities": [{"quantity": "the relaxation volume with the Fermi level tied to the conduction band's edge, in Å³", "methods_and_checks": ["Plane-wave PAW DFT, from supercells' stresses, with each method on its own lattice. Against measurements, and as a share of their mean size, HSE06 missed the volumes of 12 dopants in Si, Ge, GaAs and diamond by 20% on average, the pressure shifts of 16 levels in Si, Ge, GaAs and InP by 19%, and the traceless dipoles of 6 defects in Si and diamond by 26%, with every clear sign right. Most of those levels' shifts are largely the band's own. No other host was checked, and so no oxide or nitride."], "members": [{"member": "As on a site of Si", "HSE06": 11.3, "DD-r²SCAN": 11.5, "r²SCAN": 11.6}, {"member": "C on a site of Si", "HSE06": -0.1, "DD-r²SCAN": 0.3, "r²SCAN": 0.3}, {"member": "Mg on a site of Si", "HSE06": 17.2, "DD-r²SCAN": 17.3, "r²SCAN": 17.1}, {"member": "P on a site of Si", "HSE06": 6.7, "DD-r²SCAN": 6.9, "r²SCAN": 7.0}, {"member": "vanadium on a site of Si", "HSE06": 11.2, "DD-r²SCAN": 11.5, "HSEsol": 10.7}], "agreement": {"margin": 0.7, "all methods": {"on_each_member's_sign": {"agree": 4, "disagree": 0, "too_close_to_tell": 1}, "on_each_pair's_order": {"agree": 9, "disagree": 0, "too_close_to_tell": 1}}, "DD-r²SCAN against HSE06": {"on_each_member's_sign": {"agree": 4, "disagree": 0, "too_close_to_tell": 1}, "on_each_pair's_order": {"agree": 9, "disagree": 0, "too_close_to_tell": 1}, "mean_difference": 0.24, "mean_absolute_difference_as_percent_of_the_mean_size": 2.6, "mean_absolute_difference_in_changes_between_members_as_percent_of_their_mean_size": 1.8}, "r²SCAN against HSE06": {"on_each_member's_sign": {"agree": 3, "disagree": 0, "too_close_to_tell": 1}, "on_each_pair's_order": {"agree": 6, "disagree": 0}, "mean_difference": 0.225, "mean_absolute_difference_as_percent_of_the_mean_size": 3.1, "mean_absolute_difference_in_changes_between_members_as_percent_of_their_mean_size": 2.7}}}]}